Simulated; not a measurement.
{"formula": "Sr4Mg3F14", "space_group": "P-62m", "property": "effective masses", "method": {"name": "r²SCAN without spin–orbit coupling or phonons, as the bare bands' conductivity masses, averaged over each edge's carriers at 300 K", "program": "The DFT code and BoltzTraP2 26.3.1", "known_error": "We have no test on bands as narrow as its holes', whose masses depend strongly on the functional, and whose real carriers often hop as small polarons, while in our tests the electrons' masses of 12 semiconductors were 8% off HSE06's."}, "notes": ["A carrier's mass is the harmonic mean over directions.", "The distance to the next band is the least at one k-point, among the states within 0.1 eV of the edge.", "The remaining notes are on the crystal's structure and ground state.", "The gap of a halide in r²SCAN is typically 25 to 35% too narrow, by our tests."], "values": {"electron_mass_mₑ": 0.55, "electron_masses_by_direction_mₑ": {"in the ab plane": 0.56, "along c": 0.52}, "electron_density_of_states_mass_mₑ": 0.54, "effective_density_of_conduction_states_at_300_K_per_cm3": 1e+19, "conduction_bottom_at": "Γ", "distance_to_the_next_conduction_band_eV": 1.9, "hole_mass_mₑ": 10, "hole_density_of_states_mass_mₑ": 13, "effective_density_of_valence_states_at_300_K_per_cm3": 1.2e+21, "valence_top_at": "Γ", "distance_to_the_next_valence_band_eV": 0.0}, "structure": {"cell": {"a": 6.674, "c": 7.169}, "sites": [["Sr", "2c", "1/3", "2/3", 0], ["Sr", "2e", 0, 0, 0.2377], ["Mg", "3g", 0.4619, 0, 0.5], ["F", "2d", "1/3", "2/3", 0.5], ["F", "3f", 0.7345, 0, 0], ["F", "3g", 0.7571, 0, 0.5], ["F", "6i", 0.3928, 0, 0.2369]], "relaxed_in": "r²SCAN", "starting_structure": "a guess, made by putting other elements into another crystal's structure, and relaxing or resizing it with learned potentials"}, "ground_state": {"method": "r²SCAN", "program": "dft", "energy_above_hull_meV_per_atom": 25, "magnetic_order": "none"}, "notes_on_the_results": {"notes": ["Two bands meet at the valence top."]}, "run_times": {"this_property": ["r²SCAN single point with band energies (21 atoms, 4×4×4 k-mesh, bands at 28 k-points): 26 s on 4 vCPUs (AMD EPYC).", "r²SCAN single point with band energies, 4 runs (21 atoms, 4×4×4 k-mesh): from 15 s (bands at 33 k-points) to 32 s (bands at 320 k-points) on 16 vCPUs (AMD EPYC), summing to 91 s.", "BoltzTraP2, band interpolation and Boltzmann transport (21 atoms, 13 bands, 111 irreducible k-points): 6 s on 4 vCPUs (AMD EPYC).", "Together these used 26 vCPU-minutes."]}}